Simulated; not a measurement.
{"formula": "Sc5Sn2Bi", "space_group": "I4/mcm", "property": "magnetic ground state among collinear orders", "method": {"name": "r²SCAN", "program": "dft", "known_error": "On metals with no moment on V to Ni or in an f shell in our tests, it told rightly whether a magnet has a net moment or is an antiferromagnet in 4 of 7, gave moments to 7 of 18 that have no magnetic order, and made weak magnets' moments several times too large. Its competing phases and elements may have used any of our builds. Put on one zero, their energies agreed within 0.13 meV per atom in nine of ten, but about one magnetic run in fifty ended in another state."}, "notes": ["The moments are spins alone, and a site's is that within a sphere whose radius is about 0.4 of its atom's shortest bond.", "A label such as Sc1 counts that element's sites, in the structure's order.", "The values with spin–orbit coupling rest on a further run, with no atom moved and the spins started along c. All the others leave it out.", "The polarisation is averaged over about 0.1 eV.", "r²SCAN can give a metal moments that are too large, or that the real one lacks, and can choose the wrong order."], "caution": "Some of these results are doubtful; see the notes after them.", "structure": {"cell": {"a": 7.657, "c": 13.054}, "sites": [["Sc", "4c", 0, 0, 0], ["Sc", "16l", 0.1551, 0.6551, 0.1509], ["Sn", "8h", 0.3546, 0.8546, 0], ["Bi", "4a", 0, 0, 0.25]], "relaxed_in": "r²SCAN", "starting_structure": "a guess, made by putting other elements into a known structure and scaling its cell"}, "values": {"magnetic_order": "ferromagnetic", "kind_of_order_is_decided_in_this_method": true, "net_moment_μB_per_formula_unit": 2.28, "magnetisation_T": 0.14, "site_moments_μB": {"Sc1": 0.27, "Sc2": 0.28, "Sn": -0.03, "Bi": -0.05}, "spin_polarisation_at_fermi_level_percent": 65, "with_spin_orbit": {"sizes_of_spin_moments_μB": {"Sc": 0.28}, "net_spin_moment_μB_per_formula_unit": 2.29}, "without_it_on_the_same_k_points": {"sizes_of_spin_moments_μB": {"Sc": 0.28}, "net_spin_moment_μB_per_formula_unit": 2.27}, "list_of_orders": [{"order": "parallel spins", "energy_meV_per_magnetic_atom": 0}, {"order": "spins opposed in none of the Sc2–Sc2 pairs at 3.36 Å, none at 3.51 Å and all at 3.94 Å (0.3 μB on only 4/5 of the Sc)", "energy_meV_per_magnetic_atom": 6.4}, {"order": "spins opposed in all of the Sc2–Sc2 pairs at 3.36 Å, half at 3.51 Å and all at 3.94 Å (0.3 μB on only 4/5 of the Sc)", "energy_meV_per_magnetic_atom": 14.8}, {"order": "spins opposed in none of the Sc2–Sc2 pairs at 3.36 Å, all at 3.51 Å and none at 3.94 Å (0.2 μB on only 4/5 of the Sc)", "energy_meV_per_magnetic_atom": 17.3}]}, "ground_state": {"method": "r²SCAN", "program": "dft", "energy_above_hull_meV_per_atom": 75}, "notes_on_the_results": {"notes": ["By their coarse meshes of k-points, the list's energies can be several meV off.", "This is the lowest state found from 15 collinear starts. The list's distances and energies, per Sc, are from rougher runs with fewer k-points, on the structure relaxed from parallel spins. With the two compared states relaxed and with the full k-points, the best other state lies 6.5 meV per Sc higher. The list leaves out further states, from +17.4 up."]}}